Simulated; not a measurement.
{"title": "Diffusion of C through Au, as an interstitial", "series": ["C in elemental metals, between the sites", "Light impurities in Au, between the sites"], "method": "Plane-wave PAW DFT in VASP 6.6.1, in a neutral periodic cell of the ideal crystal, of fixed size, with no spin–orbit coupling. The supercells have no spin, though PBEsol tested the guest's main structures for a moment. The learned potentials PET-MAD-S 1.6 and PET-OMat-S 1.0 proposed structures and shaped the optimiser's steps, and give none of the values. r²SCAN relaxed them with quicker settings: a coarse 2×2×2 k-mesh, a smearing of 0.2 eV, a cutoff of 400 eV, and softer PAW datasets, some with fewer semicore shells. Those also gave the guest's force constants, by central differences with the host held still. Its final energies are single points at 500 eV, with the recommended or harder datasets, on a 5×5×5 mesh in the coarse mesh's density (Harris's energy), extrapolated from a smearing of 0.1 eV to none. For those each structure was given any symmetry that it had within 0.1 Å, and stretched to those datasets' lattice, which was relaxed at 800 eV. r²SCAN+rVV10, PBEsol and RPBE gave single points at those structures on the coarse mesh, stretched to each one's own lattice (for r²SCAN+rVV10 only to first order, by the pressure), and take r²SCAN's correction for the mesh and its force constants. Each relaxed its own gases and elements.", "search": "Between them the potentials found 5 forms and tried 30 paths. r²SCAN's runs on those that could matter numbered 3 for single points, 1 for relaxations and 1 for searches for saddles. Each new saddle that converged was followed down to its ends. Twenty random cases were searched again, harder and from another seed but with the same potentials. They gave no path that was over 0.02 eV (1%) lower. The guest may push out a host atom that stays near, but the crystal has no other defect. In a real film, grain boundaries are often much faster than the lattice.", "definitions": "A migration barrier is the highest saddle of the lowest path found on which the guest can travel without end in those directions, over its lowest form. Directions are on the conventional cell's three axes. The diffusivity is a lone interstitial's, from harmonic transition-state theory for each hop found, summed over the crystal's network of them. It counts only the guest's own vibrations, and leaves out the host's, tunnelling, recrossing, expansion, melting and changes of phase. The theory fails where a barrier is under a few kT, and an error of 0.1 eV is 0.75 decades at 400 °C. The activation energy and D₀ are those of the tangent to ln D against 1/kT. The permeability is the interstitials' steady flux times a film's thickness, with 1 bar of each named gas on one side and no guest on the other. It assumes a dilute solution, surfaces in equilibrium with the gases, and that no compound of the guest forms, so under a reactive gas it's only a coefficient, to be scaled down to the guest's real activity. A relaxation volume is the defect's swelling of the crystal at a fixed shape: the rise in the cell's pressure times its volume, over the bulk modulus for an even scaling of the perfect crystal. A free crystal's can differ much where the crystal is anisotropic or its atoms shift under pressure, and a small one even in sign. The strain energy is roughly what the even swelling would release, and hasn't been taken off.", "known_errors": "The main method was set against measurements of B, C, N or O in metals, few of which are the metals of chips: 17 activation energies were off by 11% on average (0.16 eV, at worst 0.59, and 8 too high), and their changes between hosts by 43%, with the right sign in 26 of the 27 large ones; 14 diffusivities were off by 1.3 decades on average (at worst 2.8, and 2 too high). That missed our marks for the diffusivities. Any other quantity here is unchecked. In tests, a still finer mesh moved barriers by up to 0.04 eV (3%) in eight cases, harder datasets at 600 eV by up to 0.01 eV (1%) in six, and a self-consistent density by as much in five. The fine mesh's own correction can be 0.2 eV (about 10%), so the path that the coarse one chose may not be quite the lowest. The cell's size wasn't tested. Relaxation volumes come from the coarse mesh, and were up to 12% off for five interstitials, and probably about 20% for copper's vacancy, though one doubtful test gave 50%. A hop that seemed to lie well under the highest had only one single point, which can miss its top.", "host": {"name": "Au", "structure": "face-centred cubic", "space_group": "Fm-3m (225)", "r²SCAN lattice constants, Å": [4.127, 4.127, 4.127], "r²SCAN bulk modulus, under a uniform stretch with no relaxation, GPa": 154, "supercell": "108 sites, about 12 Å or more from their images"}, "traps": "In r²SCAN, a vacancy binds this guest by 0.18 eV. Such traps lower the effective diffusivity, but not the steady permeation by interstitials.", "values": {"migration barrier in all three dimensions, eV": {"static": {"r²SCAN": 0.57, "r²SCAN+rVV10": 0.56, "PBEsol": 0.59, "RPBE": 0.52}, "with zero-point energies": {"r²SCAN": 0.53, "r²SCAN+rVV10": 0.53, "PBEsol": 0.55, "RPBE": 0.49}}, "agreement": "r²SCAN, r²SCAN+rVV10, PBEsol and RPBE put the lowest static barrier from 0.52 to 0.59 eV, a spread of 12% of r²SCAN's value.", "diffusivity": {"log₁₀ D, with D in m²/s": {"100 °C": {"r²SCAN": -13.8, "r²SCAN+rVV10": -13.7, "PBEsol": -14.0, "RPBE": -13.2}, "400 °C": {"r²SCAN": -10.4, "r²SCAN+rVV10": -10.4, "PBEsol": -10.5, "RPBE": -10.1}, "800 °C": {"r²SCAN": -8.8, "r²SCAN+rVV10": -8.8, "PBEsol": -8.9, "RPBE": -8.6}}, "activation energy at 400 °C, eV": {"r²SCAN": 0.56, "r²SCAN+rVV10": 0.56, "PBEsol": 0.58, "RPBE": 0.52}, "log₁₀ D₀ at 400 °C, with D₀ in m²/s": {"r²SCAN": -6.2, "r²SCAN+rVV10": -6.2, "PBEsol": -6.2, "RPBE": -6.2}}, "log₁₀ of the permeability, in atoms m⁻¹ s⁻¹": {"under CH₄ and H₂": {"100 °C": {"r²SCAN": -50.2, "r²SCAN+rVV10": -48.8, "PBEsol": -47.5, "RPBE": -48.3}, "400 °C": {"r²SCAN": -15.3, "r²SCAN+rVV10": -14.5, "PBEsol": -13.8, "RPBE": -14.3}, "800 °C": {"r²SCAN": 1.1, "r²SCAN+rVV10": 1.6, "PBEsol": 2.1, "RPBE": 1.8}}}}, "the lowest form, in r²SCAN": {"form": "The guest lies 1.78 Å from the nearest site, which is one of Au.", "guest's nearest atoms' distances, Å": {"Au": [2.03, 2.03, 2.03, 2.03]}, "guest's Bader charge, e": -0.29, "guest's Bader volume, Å³": 8.2, "quanta of the guest's vibrations, meV": [67, 67, 67], "relaxation volume, Å³": 11.6, "strain energy of the fixed cell, eV": 0.03, "atoms around the guest (x y z from it, Å)": "Au 1.17 1.17 1.17; Au -1.17 -1.17 1.17; Au 1.17 -1.17 -1.17; Au -1.17 1.17 -1.17; Au 1.04 1.04 -3.12; Au -1.04 -1.04 -3.12; Au 1.04 -1.04 3.12; Au -1.04 1.04 3.12; Au -3.12 1.04 1.04; Au 3.12 -1.04 1.04; Au 1.04 -3.12 1.04; Au -1.04 3.12 1.04; Au -3.12 -1.04 -1.04; Au 3.12 1.04 -1.04; Au 1.04 3.12 -1.04; Au -1.04 -3.12 -1.04"}, "the highest saddle for travel in all three dimensions, in r²SCAN": {"on a hop in which": "the guest moves 1.78 Å", "form": "The guest lies 1.73 Å from the nearest site, which is one of Au.", "guest's nearest atoms' distances, Å": {"Au": [2.03, 2.03, 2.03]}, "guest's Bader charge, e": -0.37, "guest's Bader volume, Å³": 8.5, "quanta of the guest's vibrations across the path, meV": [67, 67], "relaxation volume, Å³": 11.4, "strain energy of the fixed cell, eV": 0.03, "atoms around the guest (x y z from it, Å)": "Au -0.58 -0.58 1.86; Au 1.86 -0.58 -0.58; Au -0.58 1.86 -0.58; Au -0.46 -0.46 -2.56; Au -2.56 -0.46 -0.46; Au -0.46 -2.56 -0.46; Au 1.58 1.58 1.58; Au 1.62 1.62 -2.55; Au -2.55 1.62 1.62; Au 1.62 -2.55 1.62"}, "path": {"about": "These hops can be repeated without end, with any steps between forms that differ by under 0.35 Å, which are taken to have no barrier and aren't listed. Energies here are r²SCAN's with the quicker settings, which can be 0.1 eV or more off, over form A, which is the lowest. A form with no energy wasn't fully relaxed in DFT, and its shape may be a learned potential's.", "forms": {"A": {"energy, eV": 0.0, "form": "The guest lies 1.78 Å from the nearest site, which is one of Au.", "guest's nearest atoms' distances, Å": {"Au": [2.03, 2.03, 2.03, 2.03]}}, "B": {"energy, eV": null, "form": "The guest lies 2.06 Å from the nearest site, which is one of Au.", "guest's nearest atoms' distances, Å": {"Au": [2.16, 2.16, 2.16, 2.16, 2.16, 2.16]}}}, "hops": [{"from": "A", "to": "B", "in which": "the guest moves 1.78 Å", "top, eV": 0.55}, {"from": "B", "to": "A", "in which": "the guest moves 1.78 Å", "top, eV": 0.55}]}, "run_times": ["a perfect crystal, relaxed in r²SCAN in VASP, 4 runs (1 to 2 atoms): 52 to 102 s each on 32 vCPUs (AMD EPYC).", "a perfect crystal, relaxed in PBEsol in VASP, 3 runs (1 to 2 atoms): 42 to 49 s each on 32 vCPUs (AMD EPYC).", "a perfect crystal, relaxed in RPBE in VASP, 3 runs (1 to 2 atoms): 35 to 63 s each on 32 vCPUs (AMD EPYC, Intel Xeon).", "a perfect crystal, relaxed in r²SCAN+rVV10 in VASP, 3 runs (1 to 2 atoms): 68 to 118 s each on 32 vCPUs (AMD EPYC).", "a reference gas, relaxed in r²SCAN in VASP, with its vibrations, 2 runs (2 to 5 atoms): 197 to 443 s each on 16 vCPUs (AMD EPYC).", "a reference gas, relaxed in PBEsol in VASP, with its vibrations, 2 runs (2 to 5 atoms): 195 to 223 s each on 16 vCPUs (AMD EPYC).", "a reference gas, relaxed in RPBE in VASP, with its vibrations, 2 runs (2 to 5 atoms): 90 to 269 s each on 16 vCPUs (AMD EPYC, Intel Xeon).", "a reference gas, relaxed in r²SCAN+rVV10 in VASP, with its vibrations, 2 runs (2 to 5 atoms): 550 to 2,214 s each on 16 vCPUs (AMD EPYC).", "single points in r²SCAN and r²SCAN+rVV10 in VASP, with Bader charges by critic2, and r²SCAN's levels on the fine mesh, 3 runs (108 to 109 atoms): 2,019 to 2,668 s each on 32 vCPUs (AMD EPYC, Intel Xeon).", "a PBEsol single point in VASP, on the coarse mesh, 3 runs (108 to 109 atoms): 566 to 681 s each on 16 vCPUs (AMD EPYC, Intel Xeon).", "a RPBE single point in VASP, on the coarse mesh, 3 runs (108 to 109 atoms): 859 to 1,063 s each on 16 vCPUs (AMD EPYC, Intel Xeon).", "a search for forms and paths with the learned potential PET-MAD-S 1.6, which only proposes structures (109 atoms): 418 s on 8 vCPUs (Intel Xeon).", "a search for forms and paths with the learned potential PET-OMat-S 1.0, which only proposes structures (109 atoms): 483 s on 8 vCPUs (Intel Xeon).", "the choice of the next runs, with any further paths from the learned potential PET-MAD-S 1.6, 3 runs: 2 to 3 s each on 4 vCPUs (AMD EPYC).", "a r²SCAN single point in VASP, to screen a proposed structure, 3 runs (109 atoms): 548 to 614 s each on 16 vCPUs (AMD EPYC, Intel Xeon).", "a r²SCAN relaxation in VASP, with the guest's force constants (109 atoms): 1,538 s on 32 vCPUs (AMD EPYC).", "a r²SCAN search for a saddle in VASP, with the guest's force constants and a descent to its ends (109 atoms): 5,145 s on 32 vCPUs (AMD EPYC).", "PBEsol single points in VASP, with and without spin, 2 runs (109 atoms): 2,060 to 2,084 s each on 16 vCPUs (AMD EPYC, Intel Xeon)."]}